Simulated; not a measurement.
{"material": "amorphous Al₅₆Si₃₂Y₇Sc₅ oxide", "family": "silicate, aluminate and oxynitride glasses", "design": {"Al": 56, "Mg": 0, "Sr": 0, "La": 0, "Y": 7, "Sc": 5, "Ta": 0, "Ti": 0, "nitrogen": 0}, "nominal_atomic_percent": {"Al": 21.05, "Si": 12.03, "Y": 2.63, "Sc": 1.88, "O": 62.41}, "method": "One small cell of this glass, which a learned potential quenched from the melt. r²SCAN in the DFT code relaxed the atoms without spin, in a cell whose volume the potential had set, and HSE06 was run on the result. A gap lies between a cell's highest filled and lowest empty levels at Γ, so tail and defect states count. The formation energy is from the elements' crystals and O₂ and N₂ molecules, with no correction. The quench is many orders of magnitude faster than any real melt's, and the glass has no hydrogen or pores, so a deposited film may be denser or lighter. This composition may crystallise or unmix when it is really melted.", "check_against_measurements": "None of these values has been checked against measurements.", "atoms_in_the_cell": {"Al": 17, "O": 50, "Sc": 1, "Si": 10, "Y": 2}, "shows_crystalline_order": false, "formation_energy_ev_per_atom": -3.114, "r2scan_gap_ev": 4.526, "hse06_gap_ev": 5.622, "relaxation": {"converged": true, "steps": 9, "energy_change_ev": -0.095, "largest_force_left_ev_per_angstrom": 0.041}, "structure_from_the_learned_potential": {"cubic_cell_side_angstrom": 10.081, "positions_angstrom": {"Al": [[9.187, 5.536, 6.969], [3.06, 5.089, 3.775], [2.216, 2.078, 3.218], [7.816, 2.167, 6.182], [6.279, 2.409, 4.051], [5.609, 9.935, 5.946], [6.439, 4.42, 6.911], [3.564, 3.985, 8.165], [2.451, 6.116, 0.767], [3.11, 9.14, 8.19], [10.032, 8.529, 7.048], [8.757, 3.237, 9.06], [7.034, 7.585, 7.277], [6.007, 9.023, 0.49], [6.508, 1.344, 8.683], [5.117, 7.234, 4.627], [9.225, 2.119, 3.202]], "O": [[1.362, 4.745, 0.91], [5.923, 7.392, 8.637], [6.681, 0.892, 6.884], [1.412, 5.477, 4.288], [7.403, 5.905, 6.817], [7.724, 9.177, 0.589], [0.29, 2.783, 9.552], [4.278, 2.594, 7.314], [1.075, 7.236, 0.564], [6.055, 8.195, 5.876], [6.386, 3.389, 5.501], [4.375, 8.629, 3.937], [5.316, 0.02, 1.795], [3.189, 0.672, 2.923], [7.44, 3.16, 7.759], [0.163, 9.779, 0.279], [0.499, 9.636, 5.829], [1.848, 2.171, 1.495], [3.52, 5.945, 2.21], [2.864, 9.049, 10.073], [3.99, 10.01, 6.668], [6.146, 2.874, 2.422], [1.269, 8.646, 8.272], [5.719, 2.526, 9.906], [3.581, 7.51, 7.534], [5.883, 6.307, 3.362], [8.185, 1.33, 9.361], [3.209, 3.397, 3.68], [5.318, 7.558, 1.077], [8.415, 8.516, 7.577], [0.657, 1.57, 4.038], [2.284, 4.737, 7.322], [9.521, 1.885, 6.482], [3.017, 3.246, 9.665], [5.409, 0.015, 9.248], [5.695, 4.981, 1.005], [7.922, 3.808, 0.525], [3.601, 6.003, 9.588], [9.23, 4.98, 8.642], [0.234, 6.851, 6.596], [3.833, 6.093, 5.036], [2.728, 0.83, 8.488], [9.289, 4.652, 5.433], [7.938, 1.849, 4.37], [9.29, 6.227, 3.019], [9.719, 3.789, 2.945], [5.431, 0.821, 4.392], [2.096, 1.678, 6.033], [5.005, 5.077, 7.77], [8.848, 1.208, 1.824]], "Sc": [[2.164, 6.251, 6.274]], "Si": [[8.74, 0.329, 0.503], [5.201, 6.23, 1.916], [3.273, 1.385, 7.07], [9.9, 5.076, 3.988], [0.593, 1.14, 5.672], [1.254, 8.7, 9.937], [1.552, 3.223, 0.309], [4.57, 6.561, 8.449], [4.572, 10.029, 3.225], [6.371, 3.504, 0.969]], "Y": [[9.362, 5.491, 1.008], [3.784, 1.155, 0.422]]}}, "structure_relaxed_by_dft": {"cubic_cell_side_angstrom": 10.081, "positions_angstrom": {"Al": [[9.196, 5.515, 6.938], [3.067, 5.089, 3.774], [2.217, 2.079, 3.221], [7.815, 2.163, 6.185], [6.293, 2.416, 4.051], [5.6, 9.932, 5.938], [6.419, 4.41, 6.923], [3.521, 3.995, 8.13], [2.445, 6.141, 0.792], [3.086, 9.133, 8.199], [10.018, 8.512, 7.047], [8.761, 3.235, 9.061], [7.032, 7.567, 7.262], [6.039, 9.037, 0.494], [6.511, 1.373, 8.67], [5.132, 7.227, 4.606], [9.233, 2.1, 3.205]], "O": [[1.366, 4.758, 0.921], [5.919, 7.386, 8.618], [6.684, 0.873, 6.879], [1.419, 5.466, 4.288], [7.395, 5.886, 6.796], [7.76, 9.142, 0.579], [0.286, 2.8, 9.581], [4.261, 2.597, 7.318], [1.058, 7.249, 0.584], [6.046, 8.192, 5.872], [6.381, 3.38, 5.516], [4.392, 8.62, 3.897], [5.348, 0.041, 1.785], [3.218, 0.686, 2.895], [7.397, 3.131, 7.79], [0.182, 9.798, 0.277], [0.538, 9.646, 5.878], [1.861, 2.18, 1.492], [3.533, 5.971, 2.218], [2.864, 9.037, 0.0], [3.977, 10.022, 6.664], [6.157, 2.896, 2.432], [1.252, 8.621, 8.291], [5.707, 2.516, 9.936], [3.555, 7.507, 7.528], [5.909, 6.29, 3.357], [8.185, 1.323, 9.368], [3.215, 3.398, 3.671], [5.349, 7.572, 1.088], [8.407, 8.495, 7.587], [0.662, 1.557, 4.059], [2.238, 4.754, 7.297], [9.518, 1.889, 6.51], [2.997, 3.247, 9.636], [5.421, 0.029, 9.253], [5.702, 4.992, 1.002], [7.92, 3.819, 0.522], [3.581, 6.022, 9.594], [9.227, 4.948, 8.596], [0.231, 6.843, 6.571], [3.851, 6.087, 5.036], [2.7, 0.816, 8.491], [9.294, 4.628, 5.414], [7.947, 1.847, 4.382], [9.298, 6.207, 3.018], [9.74, 3.766, 2.938], [5.438, 0.818, 4.384], [2.088, 1.736, 6.054], [4.969, 5.081, 7.765], [8.836, 1.201, 1.83]], "Sc": [[2.153, 6.269, 6.244]], "Si": [[8.753, 0.325, 0.506], [5.21, 6.239, 1.915], [3.257, 1.385, 7.085], [9.907, 5.056, 3.978], [0.603, 1.152, 5.697], [1.254, 8.701, 9.948], [1.551, 3.24, 0.316], [4.555, 6.569, 8.448], [4.596, 10.027, 3.207], [6.378, 3.513, 0.97]], "Y": [[9.346, 5.515, 1.025], [3.784, 1.16, 0.448]]}}, "run_times": ["a learned potential's quench at 7 K/ps in LAMMPS, 4 melts to a run, 4 runs (399 atoms): 4,223 to 4,359 s each on 4 vCPUs (AMD EPYC).", "a learned potential's quench of 6 small cells in LAMMPS (80 atoms): 204 s on 4 vCPUs (AMD EPYC).", "r²SCAN relaxation, 6 runs (77 to 80 atoms): 23 to 64 s each on 16 vCPUs (Intel Xeon).", "r²SCAN single point, 6 runs (77 to 80 atoms): 7 to 17 s each on 16 vCPUs (Intel Xeon).", "HSE06 single point, 6 runs (77 to 80 atoms): 10 to 27 s each on 16 vCPUs (AMD EPYC, Intel Xeon)."]}